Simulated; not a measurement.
{"film": "amorphous In–Si oxide (In:Si = 14:1)", "defect": "one H in an oxygen vacancy", "series": "Single H atoms in oxygen vacancies in amorphous In–Si oxide (In:Si = 14:1), from site to site", "method": "Plane-wave PAW DFT in our DFT code, at the one k-point (¼, ¼, ¼) and at the film's own fixed lattice. r²SCAN found the structures, with the middle of a smooth cutoff at 330 eV in the searches and then at 540 eV. HSE06, DD-PBE0 and HISS are single points at those structures, at 510 eV. DD-PBE0 has 1/ε∞ = 0.252 of exact exchange, by the film's calculated ε∞, and HISS is a double range-separated hybrid. An even number of electrons was relaxed without spin, and then tested for a lower magnetic state in r²SCAN, but in the hybrids only at saddles with a narrow gap. \"HSE06, relaxed\" is no single point, but has each structure converged again in HSE06. At each charge DFT relaxed starting structures about the site, and for a full shell that stayed there a learned potential proposed more. The lowest form at the site was taken, which needn't be the lowest in the cell. Where hops were searched, it then settled, step by step, into any lower minimum that it reaches with its electrons kept, either over less than 0.2 eV or, if that minimum is no hop away, by a way no higher than its lowest hop. Values are for the settled form unless they say otherwise. Only forms with the H on metal were searched, and a hydroxyl beside trapped electrons may lie lower, as one did by 1.1 eV in r²SCAN in a cell of amorphous SnO₂. Further electrons count as the defect's if a metal within 4.2 Å of the H has a good share of them, so their trap may be a new bond beside it. Some starts at −1 moved metals, an O or the H by 1 to 3 Å to make room for one, and how fast such a form arises is unknown. The learned potential followed up only the first round of those starts, and only where that gave a new or lower form. A hop moves an O or H by over 1.5 Å to another site, or changes what an H is bonded to. It keeps any trapped electrons at every minimum and saddle on its way, and in r²SCAN has a barrier back of at least 0.15 eV. Its barrier is r²SCAN's highest saddle over the start, with no zero-point energy or correction for images. Where it has several, those within 0.1 eV of that one were tested too, and some lower ones, as where its prefactor is large. Its rate adds the waiting time over any of them that lengthens the wait by a quarter or more in some method. An untested one may still be the slowest. A rate is along that one way, and counts no time in any minimum but the start. A hop's end may fall further. A single hop may be undone, so these aren't the activation energies of diffusion. Climbing-image nudged elastic bands (NEBs) ran towards the likeliest neighbouring minima. A saddle was sought at each hump, and any that converged was relaxed down both sides, until saddles, or NEBs with no hump, joined the two ends, or a few rounds had run. The lowest hops found are given, with each sort of end in turn. Rates are from harmonic transition-state theory with quantum modes and no thermal expansion, times Skodje and Truhlar's tunnelling factor for a parabolic barrier. A prefactor is one saddle's rate divided by exp(−barrier/kT), so it includes the zero-point energy, which the barrier leaves out. Every method's rate has r²SCAN's prefactor, in which any other mode within 15 cm⁻¹ of zero counts as 15. The modes are the whole cell's, at the lower cutoff. Structures and charges are r²SCAN's. A metal counts as bonded to O and to H within 2.65 and 2.45 Å for In and 2.15 and 1.95 Å for Si. A bond to O is broken or made if it passes that by 0.15 Å on both sides. Coordinates are in Å from the O, the vacant site, the H or the middle of two H.", "film's_making": "The film is modelled by 6 cubic and periodic cells of 152 atoms, with no surface and no hydrogen of their own. They're fully oxidised (In at +3, Si at +4), so no cation dopes them, and they have no carriers. A learned potential cooled each from a melt, at 30 K/ps from 1,900 to 700 K, at no pressure. Its cations began mixed at random, and cells so small can't show whether they would separate. 1 more of this film's cells was dropped for beginning to crystallise. r²SCAN relaxed the cells to zero pressure, though a cube keeps a shear stress, mostly of 1 to 2 GPa, and aged them: it put a vacancy (neutral, and +2) or a proton at each O, or a hydride beside each metal atom, relaxed, undid that and relaxed again, and kept forms that were over 0.04 eV lower with no O–O or metal–metal bond. A wider search can still find lower ones. A sputtered or ALD film isn't made so, and its structure may differ.", "known_errors": "A random sample of defects was repeated, across some tens of amorphous oxides of In or Sn with various other cations. At the same structures, 55 r²SCAN barriers differed in VASP by 0.04 eV (root mean square; 5% of their mean). Against the RPA at the same structures, 227 barriers differed by 14% of their mean in r²SCAN, 8% in HSE06, 7% in DD-PBE0 and 18% in HISS (root mean squares). On average r²SCAN's were 7% lower, and HISS's 7% higher. The following tests are of the same methods in amorphous In–Ga–Zn oxides, and not in this film. At 34 sites r²SCAN's search was repeated with twice the effort and another seed. Of their 50 lowest barriers, 37 stayed within 0.05 eV. The rest moved by a median of 24%, and three several-fold, mostly as the defect began in another form. At the full cutoff and with opposite finite differences, 12 hops' r²SCAN prefactors moved by 0.08 of a decade (root mean square; 20%), but the harmonic approximation itself wasn't tested. Converged again in cells eight times as large, in r²SCAN at the lower cutoff, 61 barriers moved by 0.10 eV (root mean square; 12% of their mean), and most where the defect rearranges the film widely. Nine more had saddles whose filled level lay over r²SCAN's conduction edge or within 0.3 eV of it, and at least four of those ionised. Even with their electrons kept at the defect, the nine fell by 25% on average (17% in HSE06 at those structures), and two by over 75%.", "lab_check": "Nothing that this method gives for defects in this film has been checked against measurements. Against six measured amorphous oxides with Sn or Mg, HSE06's gaps were on average 31% too narrow, and HISS's and DD-PBE0's 12 and 15% off (root mean squares). What follows is of the same method in oxides of In, Ga and Zn alone. We found no measured barrier or rate that is known to be this defect's, so these values are unchecked. Models of films' anneals and transistors' drift that were built on like calculations have missed their tests against measurements.", "cell": {"atoms": "In56 Si4 O92", "side_Å": 12.56, "film's_density_g/cm³": 6.66}, "site": "cell 1, site 115 (In4), an O that was chosen at random, apart from its cell's others", "charges": [{"charge": "+1", "start": {"vacant_O_site_in_the_perfect_film": {"its_metals_(and_how_many_O_each_has)": "In at 2.11 Å (5 O), In at 2.20 Å (6 O), In at 2.28 Å (7 O), In at 2.31 Å (6 O)", "Bader_charge_e": -1.29, "electron's_potential_energy_over_the_mean_at_O_eV": -0.21}, "hydrogen_is": "H on metal", "hydrogen": [{"nearest_O_Å": 2.66, "its_metals": "In at 1.87 Å (4 O), In at 2.10 Å (5 O)", "Bader_charge_e": -0.49}]}, "search": "36 relaxations at neighbouring places, 15 NEBs and 18 saddles", "ionising": "It can give electrons to the conduction band, as it becomes a hydroxyl. In r²SCAN the lowest such way found has its top 2.13 eV over the start. That is only an upper bound, and has no rate, since the band lies well over its true edge at this k-point.", "hops": [{"hop": "from H on metal to a hydroxyl", "saddles_on_the_way": 1, "H_moves_Å": [2.58], "film's_change": {"furthest_move": "In by 0.35 Å"}, "saddle": {"its_unstable_mode_moves_most": "H", "hydrogen": [{"nearest_O_Å": 1.444, "next_O_Å": 2.69, "between_those_O_Å": 3.15, "nearest_O's_metals": "In at 2.10 Å (6 O), In at 2.12 Å (5 O), In at 2.21 Å (6 O)", "its_metals": "In at 1.96 Å (4 O), In at 2.19 Å (5 O)", "Bader_charge_e": -0.08}], "atoms_within_3.5_Å_of_the_moving_H_xyz": "H 0.00 0.00 0.00; O -0.44 -0.79 -1.12; In -0.53 0.93 1.64; In 0.24 1.05 -1.91; O -2.14 -0.60 1.52; In -2.40 -1.24 -0.52; In 2.10 -1.01 1.50; O 0.45 -0.65 2.87; O 1.34 -2.63 0.42; O 1.91 -0.19 -2.28; In 1.19 -2.15 -1.75; O -1.71 1.76 -2.19; O -2.50 1.90 1.25; O 3.32 0.47 0.49", "imaginary_wavenumber_cm⁻¹": 1203}, "end": {"hydrogen_is": "a hydroxyl", "hydrogen": [{"nearest_O_Å": 0.984, "next_O_Å": 1.9, "between_those_O_Å": 2.72, "nearest_O's_metals": "In at 2.12 Å (6 O), In at 2.24 Å (5 O), In at 2.30 Å (6 O)", "Bader_charge_e": 0.58}], "trapped_electrons": {"of_the_highest_filled_level": "In with 4 O has 22% (and gains 0.69 e), In with 5 O has 14% (and gains 0.38 e)", "closest_of_those_metals": "In–In at 3.06 Å, against 3.66 in the perfect film"}}, "end_over_the_start_eV": {"r²SCAN": 0.05, "HSE06": -0.06, "DD-PBE0": -0.05, "HISS": 0.08, "HSE06, relaxed": -0.07}, "barrier_eV": {"r²SCAN": 1.13, "HSE06": 1.15, "DD-PBE0": 1.17, "HISS": 1.36, "HSE06, relaxed": 1.15}, "barrier's_range_across_methods": {"eV": 0.23, "percent_of_their_mean": 19}, "zero-point_change_eV": -0.04, "rates": {"100 °C": {"prefactor_THz": 70.0, "log10_of_the_rate_per_second": {"r²SCAN": -1.4, "HSE06": -1.7, "DD-PBE0": -1.9, "HISS": -4.5, "HSE06, relaxed": -1.7}, "range_in_decades": 3.1, "H's_rate_over_D's": 3.0}, "250 °C": {"prefactor_THz": 30.0, "log10_of_the_rate_per_second": {"r²SCAN": 2.6, "HSE06": 2.4, "DD-PBE0": 2.3, "HISS": 0.4, "HSE06, relaxed": 2.4}, "range_in_decades": 2.2, "H's_rate_over_D's": 2.0}, "400 °C": {"prefactor_THz": 22.0, "log10_of_the_rate_per_second": {"r²SCAN": 4.9, "HSE06": 4.7, "DD-PBE0": 4.6, "HISS": 3.2, "HSE06, relaxed": 4.7}, "range_in_decades": 1.7, "H's_rate_over_D's": 1.7}}}, {"hop": "from H on metal to a hydroxyl", "saddles_on_the_way": 1, "H_moves_Å": [2.76], "film's_change": {"furthest_move": "In by 0.51 Å", "move_over_0.5_Å": "1 In"}, "saddle": {"its_unstable_mode_moves_most": "H", "hydrogen": [{"nearest_O_Å": 1.558, "its_metals": "In at 1.84 Å (4 O)", "Bader_charge_e": -0.08}], "atoms_within_3.5_Å_of_the_moving_H_xyz": "H 0.00 0.00 0.00; O -0.56 0.45 1.38; In -1.15 -1.43 0.10; In 2.18 0.39 -1.17; O 0.90 2.30 -0.65; O 2.64 0.28 0.93; In 1.19 0.83 2.52; O 0.39 0.85 -2.86; In -2.53 1.32 1.10; O -3.05 -0.36 -0.18; O -0.12 -2.87 1.37; O -2.30 1.99 -1.02; O 2.77 -1.80 -0.91; In -0.31 -1.18 -3.24", "imaginary_wavenumber_cm⁻¹": 1302}, "end": {"hydrogen_is": "a hydroxyl", "hydrogen": [{"nearest_O_Å": 0.989, "next_O_Å": 1.8, "between_those_O_Å": 2.77, "nearest_O's_metals": "In at 2.24 Å (6 O), In at 2.28 Å (6 O), In at 2.41 Å (4 O)", "Bader_charge_e": 0.6}], "trapped_electrons": {"of_the_highest_filled_level": "In with 4 O has 26% (and gains 0.81 e), In with 5 O has 10% (and gains 0.28 e)", "closest_of_those_metals": "In–In at 3.03 Å, against 3.66 in the perfect film"}}, "end_over_the_start_eV": {"r²SCAN": -0.46, "HSE06": -0.56, "DD-PBE0": -0.55, "HISS": -0.41, "HSE06, relaxed": -0.56}, "barrier_eV": {"r²SCAN": 1.56, "HSE06": 1.65, "DD-PBE0": 1.67, "HISS": 1.95, "HSE06, relaxed": 1.65}, "barrier's_range_across_methods": {"eV": 0.39, "percent_of_their_mean": 23}, "zero-point_change_eV": -0.06, "rates": {"100 °C": {"prefactor_THz": 650.0, "log10_of_the_rate_per_second": {"r²SCAN": -6.3, "HSE06": -7.5, "DD-PBE0": -7.8, "HISS": -11.6, "HSE06, relaxed": -7.5}, "range_in_decades": 5.3, "H's_rate_over_D's": 3.5}, "250 °C": {"prefactor_THz": 230.0, "log10_of_the_rate_per_second": {"r²SCAN": -0.7, "HSE06": -1.6, "DD-PBE0": -1.8, "HISS": -4.4, "HSE06, relaxed": -1.6}, "range_in_decades": 3.8, "H's_rate_over_D's": 2.0}, "400 °C": {"prefactor_THz": 160.0, "log10_of_the_rate_per_second": {"r²SCAN": 2.5, "HSE06": 1.8, "DD-PBE0": 1.7, "HISS": -0.4, "HSE06, relaxed": 1.8}, "range_in_decades": 2.9, "H's_rate_over_D's": 1.7}}}, {"hop": "H moves among the metals", "saddles_on_the_way": 1, "H_moves_Å": [4.32], "film's_change": {"furthest_move": "In by 1.18 Å", "move_over_0.5_Å": "1 In and 3 O", "bonds_broken": "2 In–O", "bonds_made": "5 In–O"}, "saddle": {"its_unstable_mode_moves_most": "H", "hydrogen": [{"nearest_O_Å": 2.228, "its_metals": "In at 1.83 Å (5 O), In at 1.93 Å (6 O), In at 2.40 Å (6 O)", "Bader_charge_e": -0.42}], "atoms_within_3.5_Å_of_the_moving_H_xyz": "H 0.00 0.00 0.00; In -0.09 -0.15 1.82; In -0.95 -1.23 -1.15; O 1.35 1.47 0.99; O -0.41 0.70 -2.10; In 1.84 0.99 -1.18; O -0.85 -2.03 1.08; O -2.58 0.09 -0.52; O 1.76 -1.53 1.53; O 0.61 -2.82 -1.06; In -2.05 1.81 -1.51; O 1.97 -0.50 -2.70; O 1.19 3.00 -1.27", "imaginary_wavenumber_cm⁻¹": 189}, "end": {"hydrogen_is": "H on metal", "hydrogen": [{"nearest_O_Å": 2.312, "its_metals": "In at 1.76 Å (5 O), In at 2.33 Å (6 O)", "Bader_charge_e": -0.4}]}, "end_over_the_start_eV": {"r²SCAN": 1.46, "HSE06": 1.48, "DD-PBE0": 1.48, "HISS": 1.61, "HSE06, relaxed": 1.43}, "barrier_eV": {"r²SCAN": 1.75, "HSE06": 1.75, "DD-PBE0": 1.76, "HISS": 1.87, "HSE06, relaxed": 1.72}, "barrier's_range_across_methods": {"eV": 0.15, "percent_of_their_mean": 9}, "zero-point_change_eV": 0.01, "rates": {"100 °C": {"prefactor_THz": 13.0, "log10_of_the_rate_per_second": {"r²SCAN": -10.5, "HSE06": -10.6, "DD-PBE0": -10.6, "HISS": -12.1, "HSE06, relaxed": -10.1}, "range_in_decades": 2.1, "H's_rate_over_D's": 1.0}, "250 °C": {"prefactor_THz": 16.0, "log10_of_the_rate_per_second": {"r²SCAN": -3.6, "HSE06": -3.7, "DD-PBE0": -3.7, "HISS": -4.8, "HSE06, relaxed": -3.3}, "range_in_decades": 1.5, "H's_rate_over_D's": 1.0}, "400 °C": {"prefactor_THz": 18.0, "log10_of_the_rate_per_second": {"r²SCAN": 0.2, "HSE06": 0.1, "DD-PBE0": 0.1, "HISS": -0.8, "HSE06, relaxed": 0.4}, "range_in_decades": 1.2, "H's_rate_over_D's": 1.1}}}]}], "note_on_the_runs": "A run of rough relaxations has up to four, with the time of all and the steps of the longest.", "run_times": ["rough r²SCAN relaxations of a search, in our DFT code, 9 runs (152 atoms): 399 to 684 s each on 4 vCPUs (AMD EPYC, Intel Xeon).", "rough r²SCAN bands, with their saddles and descents, in our DFT code, 15 runs (152 atoms): 771 to 2,139 s each on 4 vCPUs (AMD EPYC, AMD EPYC 9755).", "r²SCAN saddle search and single point, in our DFT code, 4 runs (152 atoms): 166 to 489 s each on 8 vCPUs (AMD EPYC, AMD EPYC 9755, Intel Xeon).", "single points in HSE06, DD-PBE0, HISS, with the search for lower states, in our DFT code, 6 runs (152 atoms): 35 to 44 s each on one H100.", "HSE06 saddle search and single point, in our DFT code, 3 runs (152 atoms): 26 to 35 s each on one H100.", "r²SCAN relaxation and single point, in our DFT code, 3 runs (152 atoms): 184 to 263 s each on 8 vCPUs (AMD EPYC, Intel Xeon).", "HSE06 relaxation and single point, in our DFT code, 3 runs (152 atoms): 21 to 22 s each on one H100.", "the whole cell's rough r²SCAN force constants, by finite differences, in our DFT code, 4 runs (152 atoms): 126 to 253 s each on one H100."]}